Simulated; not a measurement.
{"formula": "LaIrGeSi", "space_group": "Cmcm", "property": "Bader charges", "method": {"name": "r²SCAN, with Bader's analysis of the density", "program": "our DFT code", "known_error": "In our tests on over 100 crystals, our DFT code's and VASP's mean charges of an element differed by 0.01 e in the median, and by about 0.3 e at most, in perchlorates, where our DFT code's match a calculation with all the electrons."}, "notes": ["A Bader charge is not an oxidation state: in a salt it's usually smaller, and in an alloy it also counts how the atoms share the space.", "Our own script averages the atoms' charges, and gives any maximum of the density on a bond between two like atoms of a non-metal or metalloid to those atoms.", "Electrons between the atoms, as in an electride, count as an atom's unless the density has a maximum there.", "The values leave out spin–orbit coupling."], "values": {"mean_charges_e": {"La": 1.58, "Ir": -1.86, "Ge": -0.58, "Si": 0.86}, "mean_basin_volumes_Å3": {"La": 21.3, "Ir": 24.1, "Ge": 23.0, "Si": 11.9}}, "structure": {"cell": {"a": 4.335, "b": 17.271, "c": 4.291}, "sites": [["La", "4c", 0, 0.1094, 0.25], ["Ir", "4c", 0, 0.317, 0.25], ["Ge", "4c", 0, 0.4582, 0.25], ["Si", "4c", 0, 0.7499, 0.25]], "relaxed_in": "r²SCAN", "starting_structure": "a guess, made by putting other elements into another crystal's structure, and relaxing or resizing it with learned potentials"}, "ground_state": {"method": "r²SCAN", "program": "our DFT code", "energy_above_hull_meV_per_atom": 0, "magnetic_order": "none"}, "run_times": {"this_property": ["Our DFT code, r²SCAN single point with Bader charges (8 atoms, 512 k-points): 23 s on 4 vCPUs (AMD EPYC)."]}}